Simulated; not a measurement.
{"formula": "SnPTe3", "space_group": "Pc", "property": "Bader charges", "method": {"name": "r²SCAN+rVV10, with Bader's analysis of the density", "program": "our DFT code", "known_error": "In our tests on over 100 crystals, our DFT code's and VASP's mean charges of an element differed by 0.01 e in the median, and by about 0.3 e at most, in perchlorates, where our DFT code's match a calculation with all the electrons."}, "notes": ["A Bader charge is not an oxidation state: in a salt it's usually smaller, and in an alloy it also counts how the atoms share the space.", "Our own script averages the atoms' charges, and gives any maximum of the density on a bond between two like atoms of a non-metal or metalloid to those atoms.", "The values leave out spin–orbit coupling.", "The remaining notes are on the crystal's structure and ground state.", "Without spin–orbit coupling, a narrow gap in r²SCAN+rVV10 of a compound of Sb, Te, Hg or Tl can be too wide as well as too narrow."], "caution": "The crystal's structure or ground state is in some doubt; see the notes after the results.", "values": {"mean_charges_e": {"Sn": 0.74, "P": -0.18, "Te": -0.19}, "mean_basin_volumes_Å3": {"Sn": 26.8, "P": 19.0, "Te": 37.1}}, "structure": {"cell": {"a": 7.403, "b": 8.181, "c": 12.615, "beta": 124.61}, "sites": [["Sn", "2a", 0, 0.1383, 0], ["Sn", "2a", 0.4657, 0.3499, 0.5019], ["P", "2a", 0.0749, 0.346, 0.6428], ["P", "2a", 0.3149, 0.1483, 0.7675], ["Te", "2a", 0.0868, 0.072, 0.2613], ["Te", "2a", 0.3207, 0.4476, 0.1514], ["Te", "2a", 0.4723, 0.0354, 0.6531], ["Te", "2a", 0.5781, 0.272, 0.9808], ["Te", "2a", 0.8036, 0.2177, 0.4332], ["Te", "2a", 0.9006, 0.4521, 0.7472]], "relaxed_in": "r²SCAN+rVV10", "starting_structure": "a guess, made by putting other elements into another crystal's structure, and relaxing or resizing it with learned potentials"}, "ground_state": {"method": "r²SCAN+rVV10", "program": "our DFT code", "energy_above_hull_meV_per_atom": 75, "magnetic_order": "none"}, "notes_on_the_results": {"notes": ["The remaining notes are on the crystal's structure and ground state.", "Learned potentials relaxed some other structures of this formula and put them higher, and DFT didn't calculate them, so one may still be lower."]}, "run_times": {"this_property": ["Our DFT code, r²SCAN+rVV10 single point with Bader charges (20 atoms, 72 k-points): 38 s on 16 vCPUs (AMD EPYC)."]}}